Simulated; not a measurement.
{"reaction": "MoO2Cl2 + SiH3 → MoO2Cl + SiH3Cl", "what": "Abstraction in the gas: SiH3 takes Cl from Mo.", "about": "One reaction of two uncharged molecules in the gas. The first is a precursor for atomic layer or chemical vapour deposition, a fragment of one or the product of its earlier exchanges, and the other a co-reactant, etchant, by-product or radical that it may meet. Such reactions run where doses overlap, and are only analogues of those on a surface. The reaction was listed by rule, so the same pair may react faster in another way, and its molecules may never have been made. Each is taken as a monomer, though some, such as BH3 and many of Al's, dimerise. Formulas show which atoms are joined, and no multiple bonds.", "method": {"program": "PySCF 2.15.1, in Gaussian basis sets with density fitting. Elements beyond Kr have scalar-relativistic core potentials, and lighter ones no relativity.", "search": "The learned potential OrbMol-v2 searched each molecule's shapes, conformers and spins. It sought the path from random guesses with the bonds half made, and by drawing the free molecules together, and followed each saddle down on both sides. Isomers of one complex are taken to interconvert freely.", "structures": "The lowest few forms of each molecule and the lowest path's saddles were relaxed in ωB97X-D3(BJ), in def2-TZVP with def2-SVP on C and H. So were that path's intermediates, and the reactants' complex and the deepest one where the potential binds them by over 34 kJ/mol, in one whole spin. That functional also gave the harmonic vibrations (by finite differences), the dipoles, the Mayer bond orders and the Hirshfeld charges, whose free atoms are spherical, spin-restricted Hartree–Fock ones.", "energies": "Single points on those structures in def2-TZVPD, with no counterpoise correction. ωB97M-V is the main method, and each molecule has the spin that is lowest in it. Open shells are unrestricted, and so is a singlet saddle, pair's complex or molecule with a partly filled d shell, where ωB97X-D3(BJ) finds that lower. Those states were tested for stability only in that functional, from which the others start. The d⁰ molecules of Cr, Ru and Os were tested too, unless a doubt says otherwise, but are taken as open shells only where all four functionals prefer that by 8 kJ/mol or more, since exact exchange favours it. Other singlet molecules are restricted and untested. r²SCAN has no exact exchange, and usually puts barriers too low. Spin–orbit coupling is left out, but for the levels of free O, OH and halogen atoms, which are from separate first-order PBE0 runs in our DFT code.", "CCSD(T)": "On restricted Hartree–Fock orbitals with a frozen core, in def2-TZVPP, plus MP2's change on going to def2-QZVPP. It isn't extrapolated to a complete basis. Transition metals' outer s and p shells, and the d shells of Ga to Br and In to I, are correlated in these valence bases with no counterpoise correction, which overbinds their saddles and complexes (by up to 26 kJ/mol, or 39%, in a few tests in MP2).", "thermal_terms": "Ideal gases at 1 bar, of rigid rotors with unscaled harmonic vibrations, each in one conformer. The entropy of modes under about 100 cm⁻¹ is damped by Grimme's formula. All the methods share these terms.", "rates": "Transition-state theory from the free reactants over each saddle, with Eckart's tunnelling. That is in series with their meeting, as hard spheres 5 Å across, and with the products' parting, by detailed balance with such a meeting (or for a single product, with its falling apart at kT/h). They're forward rates, in the limit of high pressure, with any complex in a steady state. An error of 10 kJ/mol changes one eightfold at 300 °C. The shared entropies' error can be tenfold too, and isn't in the spread."}, "known_errors": ["Against measurements on small molecules, ωB97M-V missed three of our five marks. Its reaction enthalpies are off by 7 kJ/mol on average (8%) in 27 cases with no transition metal, which passed, and by 20 (24%) in 14 with one, which missed. Its 16 rates of abstraction are off threefold on average, which passed. Its 12 other rates are off twentyfold, and their changes between like cases by 106%, which missed. The worst are its only two of transition metals: Ti(NMe2)4 with NH3 is ten million times too slow, for no known reason, and Fe(CO)4 with H2, which changes spin, 20,000 times too fast. Its 20 activation energies are off by 7 kJ/mol (42%), which missed. In that order CCSD(T), which lacks that Ti case, is off by 6%, 16%, elevenfold, eightfold and 21%. Four more cases have no calculated rate. Nearly all the rates are of silanes and germanes, and none is of Mo, W, Ru, Rh or Ir, nor of an exchange between centres, a silylation, an addition to an oxo or a transfer of O.", "In 47 random cases with a rate, most of them small, a separate search from other random starts gave one over ten times higher in 1 (2%), by 300,000 times, and over ten times lower in 2.", "DFT refines only the potential's lowest saddle for a stage, unless that fails. "], "molecules": {"MoO2Cl2": {"spin": "singlet", "reacting_bonds": ["Mo–Cl 2.24 Å, order 1.00"], "charges_e": ["Mo +0.89"], "dipole_D": 1.02, "symmetry_number": 2}, "SiH3": {"spin": "doublet", "dipole_D": 0.01, "symmetry_number": 3}, "MoO2Cl": {"spin": "doublet", "charges_e": ["Mo +0.86"], "dipole_D": 2.02, "symmetry_number": 1}, "SiH3Cl": {"spin": "singlet", "reacting_bonds": ["Si–Cl 2.05 Å, order 1.13"], "charges_e": ["Si +0.34"], "dipole_D": 1.34, "symmetry_number": 3}}, "reaction_enthalpy_at_298_K_kJ_mol": {"ωB97M-V": -62.0, "PW6B95-D3(BJ)": -44.9, "PBE0-D3(BJ)": -35.2, "r²SCAN-D4": -14.9, "CCSD(T)": -44.1, "range": "47.1 kJ/mol, 117% of their mean size", "signs": "agree"}, "of_which_zero_point_kJ_mol": 7.1, "reaction_entropy_at_298_K_J_mol_K": 17.4, "ωB97M-V_reaction_free_energy_at_1_bar_kJ_mol": {"100 °C": -68.4, "200 °C": -69.9, "300 °C": -71.2, "400 °C": -72.5}, "paths": [{"whole_spin": "doublet", "tries": 248, "path": "The lowest that one search found. A lower one may exist.", "another_search": "Those tries were in two searches, and the other's path is 3.9 powers of ten slower at 300 °C in ωB97M-V.", "stages": [{"no_barrier": "On the potential the free reactants can fall together into the products' complex with no barrier. ωB97X-D3(BJ) single points at 17 places on that approach, from +2 to -122 kJ/mol over those molecules in their lowest spins, show none over 4 kJ/mol, though one between two of them wouldn't show, and that functional and basis tend to bind more than ωB97M-V does."}], "lowest_complexes_found": [{"what": "the products' complex", "enthalpy_over_the_free_reactants_at_298_K_kJ_mol": {"ωB97M-V": -118.1, "PW6B95-D3(BJ)": -99.5, "PBE0-D3(BJ)": -90.4, "r²SCAN-D4": -61.6, "range": "56.5 kJ/mol, 61% of their mean size", "signs": "agree"}, "entropy_at_298_K_J_mol_K": -137.3, "parting": ["Mo–Cl 2.50 Å, order 0.44"], "forming": ["Si–Cl 2.14 Å, order 0.85"], "charge_on_the_first_reactants_atoms_e": -0.22, "spin_on_them": 0.98}]}], "rates": {"caution": "Some of these results are doubtful; see the notes after them.", "no_saddle": "The methods enter only by the reaction's free energy, so their agreement says nothing of the rate's error.", "°C": [100, 200, 300, 400], "log10_rate_constant_cm3_per_molecule_and_s": {"hard spheres": [-9.4, -9.3, -9.3, -9.2]}, "ωB97M-V_log10_chance_per_collision": [0.0, 0.0, 0.0, 0.0], "ωB97M-V_limited_at_300_°C_by": "the reactants' meeting, so this is only a ceiling, and the need to line up can make the real rate far lower", "notes_on_the_results": {"caution": ["The other search's path has a saddle, whose enthalpy in ωB97M-V is -10 kJ/mol over the free reactants, and gives a log10 rate constant of -13.2 at 300 °C. The path here may go through as narrow a pass, whose entropy its ceiling leaves out, so the real rate may be as low as that."]}}, "doubts": ["Some of these results are doubtful; see the notes after them."], "notes_on_the_results": {"doubts": ["The other search's path has a saddle, whose enthalpy in ωB97M-V is -10 kJ/mol over the free reactants, and gives a log10 rate constant of -13.2 at 300 °C. The path here may go through as narrow a pass, whose entropy its ceiling leaves out, so the real rate may be as low as that."]}, "run_times": ["search over shapes, conformers and spins, with the learned potential OrbMol-v2, 4 runs (4 to 5 atoms): 12 to 24 s each on 4 vCPUs (AMD EPYC).", "ωB97X-D3(BJ) relaxations and vibrations, and single points in four functionals, in PySCF (5 atoms): 182 s on 8 vCPUs (Intel Xeon).", "ωB97X-D3(BJ) relaxations and vibrations, and single points in four functionals, in PySCF, 2 runs (4 to 5 atoms): 22 to 37 s each on 4 vCPUs (AMD EPYC).", "ωB97X-D3(BJ) relaxations and vibrations, and single points in four functionals, in PySCF (4 atoms): 399 s on 16 vCPUs (AMD EPYC).", "search for a reaction's path, with the learned potential OrbMol-v2, 2 runs (9 atoms): 183 to 264 s each on 16 vCPUs (AMD EPYC, Intel Xeon).", "ωB97X-D3(BJ) saddle search and vibrations, and single points in four functionals, in PySCF (9 atoms): 2,120 s on 8 vCPUs (AMD EPYC).", "ωB97X-D3(BJ) relaxation of a complex, its vibrations, and single points in four functionals, in PySCF, 4 runs (9 atoms): 803 to 1,714 s each on 8 vCPUs (AMD EPYC).", "CCSD(T) in a triple-zeta basis, and MP2 in that and a quadruple-zeta one, in PySCF (9 atoms): 4,809 s on 16 vCPUs (AMD EPYC).", "ωB97X-D3(BJ) single points along a path, in PySCF (9 atoms): 582 s on 8 vCPUs (Intel Xeon).", "CCSD(T) in a triple-zeta basis, and MP2 in that and a quadruple-zeta one, in PySCF, 2 runs (4 to 5 atoms): 304 to 399 s each on 8 vCPUs (AMD EPYC, Intel Xeon).", "CCSD(T) in a triple-zeta basis, and MP2 in that and a quadruple-zeta one, in PySCF, 2 runs (4 to 5 atoms): 16 to 24 s each on 4 vCPUs (AMD EPYC)."]}